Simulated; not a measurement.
{"formula": "Cu2MnCr3Se8", "space_group": "R-3m", "property": "phonon spectrum", "method": {"name": "harmonic phonons by finite displacements in r²SCAN", "program": "The DFT code for the forces and phonopy 4.13 for the interpolation, with our own scripts for the force constants and sums", "known_error": "In our tests on crystals that r²SCAN makes magnetic metals, the highest optical frequency at Γ, without any longitudinal shift, was typically 4% from the measured one and at worst 19% (12 crystals), but it gave a stable ferromagnet (hcp Co) a large imaginary mode in two programs."}, "notes": ["The force constants are from frozen waves at 4 distinct wavevectors, on a superlattice that is at least 14 Å across.", "The electrons are smeared by 0.15 eV, which weakens any anomaly that comes from the Fermi surface.", "The sums over the modes are given whether or not the crystal survives to each temperature, and leave out anharmonicity, thermal expansion, the electrons' part and the spins' part.", "The k-points can move a metal's low modes far: in our tests a denser mesh raised one by half in one metal, and made a large imaginary one real in another.", "An instability that the Fermi surface causes between the calculated wavevectors could be missed, as could a weak one to a uniform strain.", "The Debye temperature is that of a Debye spectrum with the same mean frequency, and can lie far from the usual one, which rests on the sound waves.", "The dispersion's lines are in the reciprocal axes of the conventional cell, and run from Γ up to the wave that doubles the primitive cell. A point with * is interpolated, which is least sure for the lowest branches, and can make a real mode imaginary.", "Wavevectors q are in the reciprocal axes of the conventional cell.", "The remaining notes are on the crystal's structure and ground state.", "Without a U, r²SCAN can turn an insulating sulfide or selenide with moments into a metal, as r²SCAN did GaV₄S₈ in our tests, though most such metals had no gap in HSE06 either.", "r²SCAN can give a metal moments that are too large, or that the real one lacks, and can choose the wrong order."], "structure": {"cell": {"a": 7.331, "c": 18.055}, "sites": [["Cu", "6c", 0, 0, 0.3733], ["Mn", "3a", 0, 0, 0], ["Cr", "9d", 0.5, 0, 0.5], ["Se", "6c", 0, 0, 0.2421], ["Se", "18h", 0.1571, 0.8429, 0.0857]], "relaxed_in": "r²SCAN", "starting_structure": "a guess, made by putting other elements into another crystal's structure, and relaxing or resizing it with learned potentials"}, "values": {"has_imaginary_modes": false, "highest_frequency_cm-1": 286, "optical_frequencies_at_gamma_cm-1": [96, 96, 98, 98, 98, 101, 106, 106, 112, 132, 132, 145, 145, 146, 147, 147, 164, 175, 175, 186, 186, 196, 203, 210, 210, 216, 221, 221, 229, 232, 233, 233, 234, 251, 251, 276, 276, 276, 286], "frequencies_at_zone_boundary_cm-1": {"q = (0, 0, 3/2)": [52, 52, 74, 74, 90, 94, 94, 109, 113, 116, 121, 121, 126, 133, 133, 144, 144, 151, 151, 152, 171, 171, 174, 184, 184, 200, 200, 202, 213, 230, 230, 235, 235, 236, 236, 247, 247, 251, 263, 263, 272, 285], "q = (1/2, 0, 1/2)": [52, 53, 72, 73, 88, 93, 97, 105, 112, 118, 122, 124, 125, 132, 136, 141, 142, 150, 150, 153, 156, 167, 177, 192, 197, 197, 200, 203, 214, 221, 222, 223, 230, 234, 245, 246, 250, 261, 262, 269, 273, 279], "q = (0, 1/2, 1)": [63, 65, 72, 73, 100, 100, 102, 104, 115, 116, 119, 121, 124, 126, 139, 140, 142, 148, 150, 150, 156, 171, 180, 185, 192, 193, 194, 203, 217, 222, 222, 231, 234, 239, 243, 255, 257, 257, 261, 263, 266, 273]}, "dispersion_cm-1": {"(ζ, 0, 0)": {"ζ = 0": [0, 0, 0, 96, 96, 98, 98, 98, 101, 106, 106, 112, 132, 132, 145, 145, 146, 147, 147, 164, 175, 175, 186, 186, 196, 203, 210, 210, 216, 221, 221, 229, 232, 233, 233, 234, 251, 251, 276, 276, 276, 286], "ζ = 3/4*": [51, 54, 76, 85, 91, 95, 98, 99, 104, 106, 110, 129, 132, 137, 141, 143, 146, 149, 151, 152, 159, 169, 179, 187, 188, 199, 200, 203, 215, 225, 225, 227, 234, 237, 242, 246, 247, 258, 262, 268, 272, 280], "ζ = 3/2": [63, 65, 72, 73, 100, 100, 102, 104, 115, 116, 119, 121, 124, 126, 139, 140, 142, 148, 150, 150, 156, 171, 180, 185, 192, 193, 194, 203, 217, 222, 222, 231, 234, 239, 243, 255, 257, 257, 261, 263, 266, 273]}, "(ζ, ζ, 0)": {"ζ = 0": [0, 0, 0, 96, 96, 98, 98, 98, 101, 106, 106, 112, 132, 132, 145, 145, 146, 147, 147, 164, 175, 175, 186, 186, 196, 203, 210, 210, 216, 221, 221, 229, 232, 233, 233, 234, 251, 251, 276, 276, 276, 286], "ζ = 1/3*": [65, 69, 71, 80, 86, 93, 101, 104, 106, 112, 121, 124, 129, 134, 140, 142, 144, 146, 149, 152, 157, 159, 184, 187, 192, 194, 201, 201, 218, 219, 223, 225, 231, 238, 246, 249, 256, 257, 263, 269, 270, 271], "ζ = 1/2": [63, 65, 72, 73, 100, 100, 102, 104, 115, 116, 119, 121, 124, 126, 139, 140, 142, 148, 150, 150, 156, 171, 180, 185, 192, 193, 194, 203, 217, 222, 222, 231, 234, 239, 243, 255, 257, 257, 261, 263, 266, 273]}, "(0, 0, ζ)": {"ζ = 0": [0, 0, 0, 96, 96, 98, 98, 98, 101, 106, 106, 112, 132, 132, 145, 145, 146, 147, 147, 164, 175, 175, 186, 186, 196, 203, 210, 210, 216, 221, 221, 229, 232, 233, 233, 234, 251, 251, 276, 276, 276, 286], "ζ = 3/4*": [32, 32, 63, 88, 88, 94, 96, 96, 104, 111, 111, 115, 133, 133, 144, 144, 149, 150, 150, 154, 174, 174, 185, 185, 185, 202, 204, 204, 214, 227, 227, 228, 232, 235, 235, 243, 249, 249, 271, 271, 275, 285], "ζ = 3/2": [52, 52, 74, 74, 90, 94, 94, 109, 113, 116, 121, 121, 126, 133, 133, 144, 144, 151, 151, 152, 171, 171, 174, 184, 184, 200, 200, 202, 213, 230, 230, 235, 235, 236, 236, 247, 247, 251, 263, 263, 272, 285]}}, "density_of_states": {"bin_width_cm-1": 20, "percent_of_modes": [0, 1, 3, 4, 9, 9, 9, 14, 4, 10, 6, 13, 8, 9, 1]}, "mean_frequency_cm-1": 171, "mean_frequency_by_element_cm-1": {"Cu": 140, "Mn": 202, "Cr": 216, "Se": 157}, "debye_temperature_of_the_mean_frequency_K": 327, "widest_gap_cm-1": 0, "zero_point_energy_meV_per_atom": 31.7, "vibrational_free_energy_meV_per_atom": {"50 K": 31, "100 K": 28, "200 K": 10, "298 K": -19, "600 K": -151, "1000 K": -385}, "vibrational_entropy_J_per_K_mol_atoms": {"50 K": 3.0, "100 K": 10.5, "200 K": 23.7, "298 K": 32.8, "600 K": 49.6, "1000 K": 62.3}, "isochoric_heat_capacity_J_per_K_mol_atoms": {"50 K": 6.6, "100 K": 15.5, "200 K": 21.8, "298 K": 23.4, "600 K": 24.6, "1000 K": 24.8}, "isochoric_specific_heat_at_298_K_J_per_g_K": 0.338, "mean_on_site_force_constant_N_per_m": {"Cu": 83, "Mn": 144, "Cr": 156, "Se": 130}, "rms_displacement_along_one_axis_at_298_K_Å": {"Cu": 0.1, "Mn": 0.086, "Cr": 0.085, "Se": 0.086}, "rms_displacement_along_one_axis_at_0_K_Å": {"Cu": 0.047, "Mn": 0.043, "Cr": 0.043, "Se": 0.04}, "rms_displacement_by_axis_at_298_K_Å": {"Cu": {"c": 0.097, "perpendicular to c": 0.102}, "Mn": {"c": 0.085, "perpendicular to c": 0.086}, "Cr": {"c": 0.086, "perpendicular to c": 0.085}, "Se": {"c": 0.087, "perpendicular to c": 0.086}}}, "ground_state": {"method": "r²SCAN", "program": "dft", "energy_above_hull_meV_per_atom": 0, "magnetic_order": "ferromagnetic"}, "notes_on_the_results": {"notes": ["The zone's boundary is listed only where a wave doubles the cell. The softest mode there has 68% of its kinetic energy on Se and 23% on Cr, and moves the atoms mostly perpendicular to c.", "The spectrum has no gap wider than 6 cm⁻¹.", "The forces are those of its calculated ferromagnetic order at 0 K."]}, "run_times": {"this_property": ["r²SCAN single point, 49 runs (spin-polarised): from 21 s (14 atoms, 200 k-points) to 3.5 min (28 atoms, 100 k-points) on 16 vCPUs (AMD EPYC), summing to 1.8 h.", "phonopy, phonon spectrum and thermal properties from given force constants (14 atoms): 2 s on 4 vCPUs (AMD EPYC).", "phonopy, phonon density of states from given force constants (14 atoms): 2 s on 4 vCPUs (AMD EPYC).", "phonopy, phonon dispersion from given force constants (14 atoms): 2 s on 4 vCPUs (AMD EPYC).", "Together these used 28 vCPU-hours."]}}